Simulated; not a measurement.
{"formula": "Ti3Pd5", "space_group": "Ibam", "property": "plasma frequency and Fermi velocity", "method": {"name": "r²SCAN", "program": "The DFT code and BoltzTraP2 26.3.1", "known_error": "In our tests on 28 metals, its plasma frequencies missed the measured ones by 13% in the median and were mostly too high, most of all in the magnets Fe and FeSn, at 1.7 and 2.6 times the measured."}, "notes": ["BoltzTraP2 interpolated the bands from 1024 irreducible k-points. The sums over the Fermi surface are at 300 K, without spin–orbit coupling. The plasma frequency is Drude's, unscreened. All electrons are taken to have one mean free path λ, which isn't calculated. Correlations that make electrons heavier are left out."], "structure": {"cell": {"a": 5.408, "b": 10.898, "c": 8.275}, "sites": [["Ti", "4a", 0, 0, 0.25], ["Ti", "8j", 0.2041, 0.3528, 0], ["Pd", "4b", 0.5, 0, 0.25], ["Pd", "8g", 0, 0.244, 0.25], ["Pd", "8j", 0.2097, 0.1026, 0]], "relaxed_in": "r²SCAN", "starting_structure": "a guess, made by putting other elements into another crystal's structure, and relaxing or resizing it with learned potentials"}, "values": {"plasma_frequency_eV": 2.56, "rms_fermi_velocity_1e5_m_per_s": 2.39, "resistivity_times_mean_free_path_1e-16_ohm_m2": 19.6, "lowest_plasma_frequency_eV": 2.3, "highest_plasma_frequency_eV": 2.99, "resistivity_times_mean_free_path_along_best_axis_1e-16_ohm_m2": 14.1, "resistivity_times_mean_free_path_along_worst_axis_1e-16_ohm_m2": 24.3}, "ground_state": {"method": "r²SCAN", "program": "dft", "energy_above_hull_meV_per_atom": 3, "magnetic_order": "none"}, "notes_on_the_results": {"notes": ["The plasma frequency is 2.99 eV along a, 2.35 along b and 2.30 along c, with a root mean square of 2.56. On their own k-mesh, these sums have 0.67 states per eV and atom at the Fermi level.", "The resistivity times λ is 14.1 × 10⁻¹⁶ Ω m² along a, 24.1 along b and 24.3 along c, with a harmonic mean of 19.6."]}, "run_times": {"this_property": ["r²SCAN single point with band energies, 8 runs (16 atoms, 192 k-points): from 6 s (bands at 54 k-points) to 78 s (bands at 320 k-points) on 16 vCPUs, summing to 6.3 min.", "BoltzTraP2, band interpolation and Boltzmann transport, 4 runs (16 atoms, 12 bands): from 2 s (144 irreducible k-points) to 6 s (1,024 irreducible k-points) on 4 vCPUs (AMD EPYC), summing to 15 s.", "Together these used 1.7 vCPU-hours."]}}